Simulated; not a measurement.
{"material": "P-4m2 HgCdTe₂(100) [zincblende (110)] on P4₃2₁2 ZnP₂(001)", "family": "junctions of semiconductors and insulators", "design": {"substrate": "ZnP2", "film": "HgCdTe2", "fit": 1}, "method": "One abrupt interface between two stoichiometric slabs in vacuum, at 0 K, with the film strained to the substrate. Indices are on the axes of each space group's standard setting. Each crystal was relaxed beforehand in r²SCAN+rVV10 in VASP. The learned potential PET-MAD ranked its faces and endings, and with D3 chose the arrangement, and but for magnetic metals and some other magnets set the film's thinning and inner displacements and each slab's far face, which DFT holds as they are. r²SCAN+rVV10 in our DFT code (PAW, 480 eV, dipole correction) relaxed up to 6 Å on each side of the interface, and the same atoms of each slab alone, for up to three pairs of endings. The values are those of the pair with the highest work of separation less the cost of its two cuts, which is the potential's less what the bare slabs gain in DFT. Band edges are those of the unstrained bulk crystals in HSE06, plus any spin–orbit shift from r²SCAN in VASP, lined up by the atoms' potentials in each slab's middle, and followed to the interface along any field there.", "check_against_measurements": {"summary": "The valence offsets were compared with published measurements on 103 pairs, whatever face was measured, and the conduction offsets on 40, many of them derived from measured gaps. They were 0.91 and 0.93 eV off (root mean square). Half of the valence offsets were within 0.38 eV, but 19 missed by over 1 eV, and the worst by 3.9 eV. Sorted afterwards, those with a face that is said to be made neutral by a partly filled plane, or with a warning of a field, did no better than predicting no change, and those with a gap of over 6 eV were about 1.2 eV off. The work and the dipole are unchecked. About a fifth of the library was added after this comparison: most of its magnets, ordered alloys and semimetals, every crystal of over 24 atoms, and those with Pr, Nd or a noble gas.", "properties": {"valence offset": {"bar": "missed, with a mean error in a change of 0.92 eV, against a bar of 0.35 and 1.76 for predicting no change", "least_change_taken_as_resolved": "0.95 eV"}, "conduction offset": {"bar": "missed, with a mean error in a change of 0.70 eV, against a bar of 0.35 and 1.42 for predicting no change", "least_change_taken_as_resolved": "0.95 eV"}}}, "warnings": ["Spin–orbit coupling may close or invert HgCdTe₂'s gap, which these edges don't allow for, so they may be out by a few tenths of an eV.", "Under this face, HgCdTe₂'s ordered cell has planes with unlike shares of Hg and Cd, where a random alloy's are alike. So its bare levels and the values belong to this ordering and ending, and needn't be the alloy's.", "HgCdTe₂ is a small ordered cell, which stands for a crystal whose mixed atoms are usually disordered. Its gap and band edges may differ from a random one's by a few tenths of an eV.", "Nothing tests how far the two crystals would react in time, or whether this interface could be grown. Other faces, endings or oxygen contents can give very different values."], "caution": "Some of these results are doubtful; see the notes after them.", "substrate": {"formula": "ZnP2", "space_group": "P4_32_12", "lattice_lengths_A": [5.037, 5.037, 18.366], "face": "(001)", "cells_in_the_ending": 1, "outer_planes_before_relaxing": "ZnP, P₂ at 1.4 Å, ZnP at 2.7 Å", "on_the_relaxed_bare_face": "each element's outermost atom lies at a depth of 0.0 Å for P and 0.4 Å for Zn", "hse06_gap_eV": 2.12, "r2scan_rvv10_gap_without_spin_orbit_coupling_eV": 1.59, "spin_orbit_coupling_included": true, "bare_ionisation_energy_eV": 5.39, "bare_electron_affinity_eV": 3.27}, "film": {"formula": "HgCdTe2", "space_group": "P-4m2", "lattice_lengths_A": [4.609, 4.609, 6.555], "face": "(100)", "cells_in_the_ending": 1, "outer_planes_before_relaxing": "CdTe, HgTe at 2.3 Å", "on_the_relaxed_bare_face": "each element's outermost atom lies at a depth of 0.0 Å for Te, 0.8 Å for Cd and 2.4 Å for Hg", "note": "The lattice lengths are the unstrained crystal's, and the bare levels the strained film's.", "hse06_gap_eV": 0.43, "r2scan_rvv10_gap_without_spin_orbit_coupling_eV": 0.29, "spin_orbit_coupling_included": true, "bare_ionisation_energy_eV": 5.11, "bare_electron_affinity_eV": 4.67}, "fit": "5 cells of HgCdTe₂(100) on 6 of ZnP₂(001), with [02-1] along [120], in 152.2 Å² and 244 atoms; the film is strained by +3.1% and −2.3% in the plane and −0.9% along its normal", "values": {"valence_offset_eV": 0.47, "conduction_offset_eV": -1.22, "work_of_separation_J_per_m2": 0.42, "shortest_distance_across_A": 2.49, "interface_dipole_eV": 0.19, "alignment": "straddling (type I), with the lower conduction edge in HgCdTe₂ and the higher valence edge in HgCdTe₂"}, "standard_errors": {}, "definitions": {"valence_offset_eV": "The film's valence edge less the substrate's.", "conduction_offset_eV": "The film's conduction edge less the substrate's.", "work_of_separation_J_per_m2": "The energy to part the interface into two relaxed slabs, with the film still strained.", "shortest_distance_across_A": "The shortest distance between an atom of the substrate and one of the film.", "interface_dipole_eV": "How far joining raises the film's levels against the substrate's, from where a common vacuum level puts them."}, "search": ["the learned potential PET-MAD, with D3's dispersion, relaxed 32 placings of 2 pairs of endings, and has a work of separation of 0.37 J/m² for this one", "ZnP₂ ends, before relaxing and in one cell of its face, in ZnP, P₂ at 1.4 Å, ZnP at 2.7 Å", "HgCdTe₂ ends, before relaxing and in one cell of its face, in CdTe, HgTe at 2.3 Å", "HgCdTe₂'s indices are on its ordered cell's axes, and its (100) is the (110) face of its parent zincblende"], "other_endings": ["in the same DFT with HgCdTe₂ ending in HgTe, CdTe at 2.3 Å, which ranks 0.07 J/m² behind: valence offset +0.40 eV, conduction offset −1.29 eV, dipole +0.23 eV and work of separation 0.36 J/m², with a bare ionisation energy of 5.22 eV for HgCdTe₂ and Hg–Zn nearest across (its joined cell's furthest atom, of Hg, moved 2.87 Å; less sure, for a rearranged joined cell and the start of a reaction or of mixing)"], "bonding": "shortest distance across 2.49 Å (Te–P, the film's atom first); contacts within 1.17 times their covalent radii and 0.7 Å of both atoms' shortest: Te–P 0.7 per nm² at 2.49 Å, Te–Zn 2.6 per nm² at 2.61–2.71 Å, Cd–P 2.6 per nm² at 2.62–2.76 Å, Cd–Zn 1.3 per nm² at 2.64–2.80 Å", "structure": {"cell_A": [[5.037, 10.073, 0.0], [-10.073, 10.073, 0.0], [0.0, 0.0, 53.76]], "symbols": "Zn P P P P Zn Zn P P P P Zn Zn P P P P Zn Zn P P P P Zn Zn P P P P Zn Zn P P P P Zn Zn P P P P Zn Zn P P P P Zn Zn P P P P Zn Zn P P P P Zn Zn P P P P Zn Zn P P P P Zn Zn P P P P Zn Zn P P P P Zn Zn P P P P Zn Zn P P P P Zn Zn P P P P Zn Zn P P P P Zn Zn P P P P Zn Zn P P P P Zn Zn P P P P Zn Zn P P P P Zn Zn P P P P Zn Zn P P P P Zn Hg Te Cd Te Hg Te Cd Te Hg Te Cd Te Hg Te Cd Te Hg Te Cd Te Hg Te Cd Te Hg Te Cd Te Hg Te Cd Te Hg Te Cd Te Hg Te Cd Te Hg Te Cd Te Hg Te Cd Te Hg Te Cd Te Hg Te Cd Te Hg Te Cd Te Hg Te Cd Te Hg Te Cd Te Hg Te Cd Te Hg Te Cd Te Hg Te Cd Te Hg Te Cd Te Hg Te Cd Te Hg Te Cd Te Hg Te Cd Te Hg Te Cd Te", "substrate_atoms": 144, "positions_from_the_learned_potential_A": [[-3.0, 9.44, 7.54], [-1.41, 6.05, 7.13], [-2.4, 7.43, 8.48], [-5.0, 5.07, 8.53], [-4.07, 6.63, 9.73], [-0.7, 8.3, 9.87], [-3.29, 5.72, 11.73], [-1.61, 9.07, 11.88], [-0.04, 9.98, 13.07], [-2.48, 7.46, 13.11], [-0.91, 6.56, 14.3], [-4.26, 8.24, 14.46], [-1.84, 5.81, 16.32], [-3.52, 9.16, 16.47], [-2.61, 7.6, 17.67], [-0.1, 10.03, 17.7], [-1.0, 8.48, 18.91], [-4.35, 6.78, 19.02], [-1.75, 9.42, 20.95], [-3.4, 6.03, 20.99], [-4.95, 5.1, 22.18], [-2.54, 7.62, 22.26], [-3.92, 8.65, 23.57], [-0.76, 6.85, 23.62], [-3.0, 14.48, 7.54], [-1.41, 11.08, 7.13], [-2.4, 12.47, 8.48], [-5.0, 10.11, 8.53], [-4.07, 11.66, 9.73], [-0.7, 13.34, 9.87], [-3.29, 10.75, 11.73], [-1.61, 14.11, 11.88], [-0.04, 15.01, 13.07], [-2.48, 12.5, 13.11], [-0.91, 11.59, 14.3], [-4.26, 13.27, 14.46], [-1.84, 10.85, 16.32], [-3.52, 14.2, 16.47], [-2.61, 12.63, 17.67], [-0.1, 15.07, 17.7], [-0.99, 13.5, 18.9], [-4.34, 11.81, 19.06], [-1.76, 14.41, 20.91], [-3.44, 11.13, 21.11], [-4.98, 10.15, 22.29], [-2.6, 12.77, 22.37], [-4.16, 13.77, 23.56], [-0.72, 12.06, 23.55], [-8.04, 9.44, 7.54], [-1.41, 16.12, 7.13], [-2.4, 17.5, 8.48], [-5.0, 15.15, 8.53], [-4.07, 16.7, 9.73], [-5.73, 8.3, 9.87], [-3.29, 15.79, 11.73], [-6.64, 9.07, 11.88], [-5.08, 9.98, 13.07], [-2.48, 17.53, 13.11], [-5.95, 6.56, 14.3], [-4.26, 18.31, 14.46], [-1.84, 15.88, 16.32], [-8.55, 9.16, 16.47], [-2.61, 17.67, 17.67], [-5.13, 10.03, 17.7], [-6.03, 8.46, 18.9], [-4.35, 16.85, 19.03], [-6.74, 9.37, 20.93], [-3.46, 16.09, 21.03], [-5.07, 15.2, 22.19], [-2.58, 17.68, 22.28], [-4.27, 18.44, 23.42], [-5.64, 6.97, 23.35], [2.03, 4.4, 7.54], [-6.44, 11.08, 7.13], [-7.44, 12.47, 8.48], [-10.04, 10.11, 8.53], [-9.1, 11.66, 9.73], [-5.73, 13.34, 9.87], [-8.33, 10.75, 11.73], [-6.64, 14.11, 11.88], [-5.08, 15.01, 13.07], [-7.51, 12.5, 13.11], [-5.95, 11.59, 14.3], [0.77, 3.2, 14.46], [-6.87, 10.85, 16.32], [1.52, 4.12, 16.47], [-7.65, 12.63, 17.67], [-5.13, 15.07, 17.7], [-6.02, 13.48, 18.89], [0.71, 1.72, 19.06], [-6.83, 14.38, 20.88], [-8.42, 11.03, 21.1], [-10.0, 10.08, 22.24], [-7.55, 12.65, 22.37], [0.94, 3.5, 23.51], [-5.68, 11.94, 23.68], [2.03, 9.44, 7.54], [-6.44, 16.12, 7.13], [2.63, 7.43, 8.48], [0.03, 5.07, 8.53], [0.97, 6.63, 9.73], [-5.73, 18.38, 9.87], [1.74, 5.72, 11.73], [3.43, 9.07, 11.88], [-5.08, 20.05, 13.07], [2.56, 7.46, 13.11], [-5.95, 16.63, 14.3], [0.77, 8.24, 14.46], [-6.87, 15.88, 16.32], [1.52, 9.16, 16.47], [2.42, 7.6, 17.67], [4.94, 10.03, 17.7], [4.05, 8.46, 18.89], [0.66, 6.78, 19.03], [3.21, 9.33, 20.88], [1.55, 5.97, 21.0], [0.02, 5.09, 22.23], [2.3, 7.66, 22.22], [0.93, 8.57, 23.63], [-6.1, 16.87, 23.5], [-3.0, 4.4, 7.54], [3.63, 11.08, 7.13], [2.63, 12.47, 8.48], [0.03, 10.11, 8.53], [0.97, 11.66, 9.73], [-0.7, 3.27, 9.87], [1.74, 10.75, 11.73], [-1.61, 4.04, 11.88], [-0.04, 4.94, 13.07], [2.56, 12.5, 13.11], [-0.91, 1.52, 14.3], [0.77, 13.27, 14.46], [3.2, 10.85, 16.32], [-3.52, 4.12, 16.47], [2.42, 12.63, 17.67], [-0.1, 5.0, 17.7], [-0.97, 3.41, 18.87], [0.68, 11.8, 19.04], [-1.73, 4.36, 20.83], [1.52, 10.96, 21.03], [-0.01, 10.14, 22.36], [2.44, 12.64, 22.09], [1.05, 13.58, 23.38], [-0.73, 1.94, 23.23], [-1.42, 14.8, 45.81], [3.0, 11.02, 46.63], [2.36, 12.33, 44.21], [-0.43, 12.86, 44.11], [-1.21, 14.41, 41.85], [3.07, 10.91, 41.85], [2.34, 12.4, 39.56], [-0.44, 12.92, 39.56], [-1.21, 14.41, 37.28], [3.07, 10.91, 37.28], [2.34, 12.4, 35.0], [-0.44, 12.92, 35.0], [-1.21, 14.41, 32.71], [3.07, 10.91, 32.71], [2.34, 12.4, 30.43], [-0.44, 12.92, 30.43], [-1.09, 14.7, 28.46], [2.95, 11.15, 27.78], [-3.14, 3.25, 25.93], [-0.94, 12.94, 26.08], [1.6, 8.76, 45.81], [-4.05, 15.05, 46.63], [-4.69, 16.36, 44.21], [2.6, 6.82, 44.11], [1.82, 8.36, 41.85], [-3.98, 14.94, 41.85], [-4.72, 16.43, 39.56], [2.58, 6.87, 39.56], [1.82, 8.36, 37.28], [-3.98, 14.94, 37.28], [-4.72, 16.43, 35.0], [2.58, 6.87, 35.0], [1.82, 8.36, 32.71], [-3.98, 14.94, 32.71], [-4.72, 16.43, 30.43], [2.58, 6.87, 30.43], [2.16, 8.42, 28.05], [-3.87, 14.86, 28.3], [-4.14, 15.51, 25.63], [3.22, 6.51, 25.98], [-5.45, 12.79, 45.81], [-1.03, 9.0, 46.63], [-1.67, 10.31, 44.21], [-4.45, 10.85, 44.11], [-5.23, 12.39, 41.85], [-0.96, 8.89, 41.85], [-1.69, 10.39, 39.56], [-4.47, 10.9, 39.56], [-5.23, 12.39, 37.28], [-0.96, 8.89, 37.28], [-1.69, 10.39, 35.0], [-4.47, 10.9, 35.0], [-5.23, 12.39, 32.71], [-0.96, 8.89, 32.71], [-1.69, 10.39, 30.43], [-4.47, 10.9, 30.43], [-5.49, 12.6, 28.51], [-0.79, 9.04, 28.09], [-2.38, 10.59, 26.44], [-5.08, 11.07, 26.1], [-2.43, 6.74, 45.81], [-8.08, 13.03, 46.63], [1.35, 4.27, 44.21], [-1.43, 4.8, 44.11], [-2.21, 6.35, 41.85], [-8.01, 12.92, 41.85], [1.33, 4.35, 39.56], [-1.44, 4.86, 39.56], [-2.21, 6.35, 37.28], [-8.01, 12.92, 37.28], [1.33, 4.35, 35.0], [-1.44, 4.86, 35.0], [-2.21, 6.35, 32.71], [-8.01, 12.92, 32.71], [1.33, 4.35, 30.43], [-1.44, 4.86, 30.43], [-2.0, 6.59, 28.36], [-8.2, 12.92, 28.11], [1.34, 4.47, 25.89], [-1.33, 5.42, 25.85], [-9.48, 10.77, 45.81], [-5.06, 6.99, 46.63], [-5.7, 8.3, 44.21], [-8.48, 8.83, 44.11], [-9.26, 10.38, 41.85], [-4.99, 6.88, 41.85], [-5.72, 8.38, 39.56], [-8.5, 8.89, 39.56], [-9.26, 10.38, 37.28], [-4.99, 6.88, 37.28], [-5.72, 8.38, 35.0], [-8.5, 8.89, 35.0], [-9.26, 10.38, 32.71], [-4.99, 6.88, 32.71], [-5.72, 8.38, 30.43], [-8.5, 8.89, 30.43], [-9.51, 10.4, 28.32], [-4.85, 7.02, 28.07], [-5.67, 8.37, 25.76], [-3.46, 18.52, 25.84]], "relaxed_positions_A": [[-3.0, 9.44, 7.54], [-1.41, 6.05, 7.13], [-2.4, 7.43, 8.48], [-5.0, 5.07, 8.53], [-4.07, 6.63, 9.73], [-0.7, 8.3, 9.87], [-3.29, 5.72, 11.73], [-1.61, 9.07, 11.88], [-0.04, 9.98, 13.07], [-2.48, 7.46, 13.11], [-0.91, 6.56, 14.3], [-4.26, 8.24, 14.46], [-1.84, 5.81, 16.32], [-3.52, 9.16, 16.47], [-2.61, 7.6, 17.67], [-0.1, 10.03, 17.7], [-1.0, 8.47, 18.91], [-4.35, 6.78, 19.04], [-1.74, 9.4, 20.93], [-3.41, 6.04, 21.03], [-4.99, 5.14, 22.22], [-2.53, 7.62, 22.28], [-4.01, 8.53, 23.58], [-0.72, 6.86, 23.6], [-3.0, 14.48, 7.54], [-1.41, 11.08, 7.13], [-2.4, 12.47, 8.48], [-5.0, 10.11, 8.53], [-4.07, 11.66, 9.73], [-0.7, 13.34, 9.87], [-3.29, 10.75, 11.73], [-1.61, 14.11, 11.88], [-0.04, 15.01, 13.07], [-2.48, 12.5, 13.11], [-0.91, 11.59, 14.3], [-4.26, 13.27, 14.46], [-1.84, 10.85, 16.32], [-3.52, 14.2, 16.47], [-2.61, 12.63, 17.67], [-0.1, 15.07, 17.7], [-1.01, 13.51, 18.9], [-4.35, 11.81, 19.06], [-1.78, 14.45, 20.9], [-3.45, 11.06, 21.08], [-4.96, 10.13, 22.34], [-2.59, 12.71, 22.28], [-4.05, 13.7, 23.57], [-0.79, 11.97, 23.61], [-8.04, 9.44, 7.54], [-1.41, 16.12, 7.13], [-2.4, 17.5, 8.48], [-5.0, 15.15, 8.53], [-4.07, 16.7, 9.73], [-5.73, 8.3, 9.87], [-3.29, 15.79, 11.73], [-6.64, 9.07, 11.88], [-5.08, 9.98, 13.07], [-2.48, 17.53, 13.11], [-5.95, 6.56, 14.3], [-4.26, 18.31, 14.46], [-1.84, 15.88, 16.32], [-8.55, 9.16, 16.47], [-2.61, 17.67, 17.67], [-5.13, 10.03, 17.7], [-6.03, 8.47, 18.91], [-4.36, 16.86, 19.05], [-6.74, 9.39, 20.95], [-3.48, 16.14, 21.09], [-5.03, 15.22, 22.33], [-2.58, 17.75, 22.31], [-4.29, 18.55, 23.44], [-5.82, 6.81, 23.64], [2.03, 4.4, 7.54], [-6.44, 11.08, 7.13], [-7.44, 12.47, 8.48], [-10.04, 10.11, 8.53], [-9.1, 11.66, 9.73], [-5.73, 13.34, 9.87], [-8.33, 10.75, 11.73], [-6.64, 14.11, 11.88], [-5.08, 15.01, 13.07], [-7.51, 12.5, 13.11], [-5.95, 11.59, 14.3], [0.77, 3.2, 14.46], [-6.87, 10.85, 16.32], [1.52, 4.12, 16.47], [-7.65, 12.63, 17.67], [-5.13, 15.07, 17.7], [-6.03, 13.5, 18.91], [0.71, 1.74, 19.07], [-6.76, 14.38, 20.96], [-8.41, 11.08, 21.1], [-10.05, 10.12, 22.17], [-7.51, 12.64, 22.43], [0.98, 3.52, 23.57], [-5.66, 11.89, 23.79], [2.03, 9.44, 7.54], [-6.44, 16.12, 7.13], [2.63, 7.43, 8.48], [0.03, 5.07, 8.53], [0.97, 6.63, 9.73], [-5.73, 18.38, 9.87], [1.74, 5.72, 11.73], [3.43, 9.07, 11.88], [-5.08, 20.05, 13.07], [2.56, 7.46, 13.11], [-5.95, 16.63, 14.3], [0.77, 8.24, 14.46], [-6.87, 15.88, 16.32], [1.52, 9.16, 16.47], [2.42, 7.6, 17.67], [4.94, 10.03, 17.7], [4.03, 8.46, 18.9], [0.68, 6.77, 19.05], [3.2, 9.35, 20.88], [1.61, 5.98, 21.05], [0.06, 5.08, 22.25], [2.37, 7.66, 22.29], [0.96, 8.59, 23.66], [-6.03, 16.91, 23.67], [-3.0, 4.4, 7.54], [3.63, 11.08, 7.13], [2.63, 12.47, 8.48], [0.03, 10.11, 8.53], [0.97, 11.66, 9.73], [-0.7, 3.27, 9.87], [1.74, 10.75, 11.73], [-1.61, 4.04, 11.88], [-0.04, 4.94, 13.07], [2.56, 12.5, 13.11], [-0.91, 1.52, 14.3], [0.77, 13.27, 14.46], [3.2, 10.85, 16.32], [-3.52, 4.12, 16.47], [2.42, 12.63, 17.67], [-0.1, 5.0, 17.7], [-0.98, 3.42, 18.89], [0.67, 11.81, 19.05], [-1.73, 4.35, 20.88], [1.51, 11.0, 21.07], [-0.01, 10.11, 22.37], [2.42, 12.66, 22.19], [0.93, 13.58, 23.41], [-0.7, 1.95, 23.28], [-1.46, 14.98, 45.65], [2.96, 11.19, 46.47], [2.32, 12.5, 44.05], [-0.46, 13.04, 43.95], [-1.24, 14.58, 41.69], [3.03, 11.08, 41.69], [2.3, 12.58, 39.41], [-0.47, 13.09, 39.41], [-1.24, 14.58, 37.12], [3.03, 11.08, 37.12], [2.3, 12.58, 34.84], [-0.47, 13.09, 34.84], [-1.24, 14.58, 32.55], [3.03, 11.08, 32.55], [2.3, 12.58, 30.27], [-0.47, 13.09, 30.27], [-1.38, 15.02, 28.59], [2.87, 11.27, 27.74], [-3.34, 3.32, 25.95], [-1.05, 12.58, 26.23], [1.56, 8.93, 45.65], [-4.09, 15.22, 46.47], [-4.73, 16.53, 44.05], [2.56, 6.99, 43.95], [1.78, 8.54, 41.69], [-4.02, 15.11, 41.69], [-4.75, 16.61, 39.41], [2.55, 7.05, 39.41], [1.78, 8.54, 37.12], [-4.02, 15.11, 37.12], [-4.75, 16.61, 34.84], [2.55, 7.05, 34.84], [1.78, 8.54, 32.55], [-4.02, 15.11, 32.55], [-4.75, 16.61, 30.27], [2.55, 7.05, 30.27], [1.92, 8.53, 27.6], [-3.95, 15.43, 27.79], [-2.22, 14.94, 25.06], [3.28, 6.58, 26.15], [-5.49, 12.96, 45.65], [-1.07, 9.18, 46.47], [-1.71, 10.48, 44.05], [-4.49, 11.02, 43.95], [-5.27, 12.57, 41.69], [-1.0, 9.07, 41.69], [-1.73, 10.56, 39.41], [-4.5, 11.08, 39.41], [-5.27, 12.57, 37.12], [-1.0, 9.07, 37.12], [-1.73, 10.56, 34.84], [-4.5, 11.08, 34.84], [-5.27, 12.57, 32.55], [-1.0, 9.07, 32.55], [-1.73, 10.56, 30.27], [-4.5, 11.08, 30.27], [-4.94, 12.88, 28.08], [-0.91, 9.25, 27.81], [-2.7, 9.86, 25.62], [-5.2, 10.92, 26.18], [-2.47, 6.92, 45.65], [-8.12, 13.21, 46.47], [1.31, 4.44, 44.05], [-1.47, 4.98, 43.95], [-2.25, 6.52, 41.69], [-8.05, 13.1, 41.69], [1.29, 4.52, 39.41], [-1.48, 5.03, 39.41], [-2.25, 6.52, 37.12], [-8.05, 13.1, 37.12], [1.29, 4.52, 34.84], [-1.48, 5.03, 34.84], [-2.25, 6.52, 32.55], [-8.05, 13.1, 32.55], [1.29, 4.52, 30.27], [-1.48, 5.03, 30.27], [-1.83, 6.73, 28.17], [-7.95, 13.05, 28.1], [1.35, 4.58, 25.94], [-1.38, 5.38, 25.78], [-9.52, 10.95, 45.65], [-5.1, 7.16, 46.47], [-5.74, 8.47, 44.05], [-8.52, 9.01, 43.95], [-9.3, 10.55, 41.69], [-5.03, 7.05, 41.69], [-5.76, 8.55, 39.41], [-8.53, 9.06, 39.41], [-9.3, 10.55, 37.12], [-5.03, 7.05, 37.12], [-5.76, 8.55, 34.84], [-8.53, 9.06, 34.84], [-9.3, 10.55, 32.55], [-5.03, 7.05, 32.55], [-5.76, 8.55, 30.27], [-8.53, 9.06, 30.27], [-9.56, 10.77, 28.28], [-4.79, 7.14, 28.07], [-6.67, 7.51, 26.03], [-3.32, 19.72, 25.42]], "largest_force_eV_per_A": 0.069}, "notes_on_the_results": {"warnings": ["The joined cell has rearranged, moving an atom of Cd in HgCdTe₂ by 3.1 Å, and another search could end elsewhere."]}, "run_times": ["structure search with the learned potential PET-MAD and D3 (244 atoms): 630 s on 16 vCPUs (AMD EPYC).", "r²SCAN+rVV10 potentials and edges of a bulk crystal in our DFT code, 2 runs (4 to 24 atoms): 4 to 7 s each on 16 vCPUs (AMD EPYC).", "HSE06 band edges of a bulk crystal in our DFT code (24 atoms): 18 s on 60 vCPUs (AMD EPYC).", "HSE06 band edges of a bulk crystal in our DFT code (4 atoms): 8 s on 16 vCPUs (AMD EPYC).", "r²SCAN+rVV10 relaxation of a slab in our DFT code, 5 runs (100 to 244 atoms): 228 to 4,004 s each on 16 vCPUs (AMD EPYC, Intel Xeon).", "r²SCAN+rVV10 single point of a slab in our DFT code, 5 runs (100 to 244 atoms): 115 to 720 s each on 16 vCPUs (AMD EPYC, Intel Xeon)."]}